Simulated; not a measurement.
{"film": "amorphous InGaZnO₄ of low density (4.75 g/cm³)", "defect": "a doubly ionised oxygen vacancy", "series": "Oxygen vacancies in whole cells of amorphous In–Ga–Zn oxides, from film to film", "method": "Plane-wave PAW DFT in our DFT code, at the one k-point (¼, ¼, ¼) and at the film's own fixed lattice. r²SCAN found the structures, with the middle of a smooth cutoff at 330 eV in the searches and then at 540 eV. HSE06, DD-PBE0 and HISS are single points at those structures, at 510 eV. DD-PBE0 has 1/ε∞ = 0.337 of exact exchange, by the film's calculated ε∞, and HISS is a double range-separated hybrid. An even number of electrons was relaxed without spin, and then tested for a lower magnetic state in r²SCAN, but not in the hybrids. \"HSE06, relaxed\" has each structure converged again in HSE06. The search alone was at the k-point (½, ½, ½). A site is named by the metals about its O in the perfect film. A vacancy's site is the O's place that is left over when all O are matched to those by the least movement. The vacancy was relaxed at every O, and again with each near O halfway into it. Further starts came from a learned potential, which relaxed nine hard shakes at every O, and annealed the 16 lowest sites for 16 ps at up to 900 K. The neutral vacancy was relaxed at every O and about the lowest ionised forms, with metals drawn together, but had no anneal of its own, which may raise the level. A neutral form counts only if it keeps its electrons, though one that gives them to the conduction band may lie lower. A minimum or a hop wasn't kept if its atoms that move over 0.5 Å (16 or more, for a neutral form) form a chain across the cell, and so join their own images. A glass can relax for good when it's disturbed. So at low or limiting minima the defect was undone and the film relaxed, and any gain of over 0.05 eV was added back there, and at each minimum that is nearer to that film than to the first. That test can miss a gain, so a low site may still owe some of its depth to one. It can also find a gain that a form hadn't taken, which puts that form too high. A vacancy's O was put back in its own place and in other holes, 24 of them for the lowest sites. Hops between those minima were then tried in rounds, the likeliest to carry the flow first, by nudged elastic bands, and each saddle was converged and relaxed down both sides. It gets the lesser of their gains, and lies no lower than either. A converged elastic band also joins its own ends, at its top, and a low one that failed to was run longer, with twice the images. A band can step over a narrow saddle or a gain, or pass through a minimum or a hop that spans the cell, and so may join its ends too low. A minimum's chain across the cell was counted from the first film. But once the search had ended, up to two refused minima of charge +2 were tested further, if they lay over 0.05 eV under the lowest and had no chain as counted from a film that had relaxed for good. Each was kept if it stayed that low after more tests for a gain, and also after allowing for its change against plain vacancies in a cell four times as large. A gain that those tests found was also added back at any kept minimum that is nearer to its film than to every earlier one. The long-range barrier is the top of the lowest way that was found from a site to its own periodic image, over the cell's lowest site, without the zero-point energy. The diffusivity D is that of one defect in equilibrium on the whole periodic network, as the mean of three axes. The search aims at the lowest way in any direction, so D is often that of one channel, which repeats from cell to cell. Rates are from harmonic transition-state theory with quantum modes and no thermal expansion, times Skodje and Truhlar's tunnelling factor for a parabolic barrier. A prefactor is one saddle's rate divided by exp(−barrier/kT), so it includes the zero-point energy, which the barrier leaves out. Every method's rate has r²SCAN's prefactor, in which any other mode within 15 cm⁻¹ of zero counts as 15. The modes are the whole cell's, at the search's settings. A site's share of the time includes its vibrations' free energy, and a rate from the lowest site counts only for that site's share. Only the sites and saddles that matter most were converged at 540 eV, and have their own hybrids and modes. The rest keep the search's energies, moved as those moved on average, though a hybrid can reorder them by a few tenths of an eV. A linear fit of ours, of the hybrids' energies to interatomic distances, then picked any further minima of charge +2 that a hybrid might put under the lowest, and up to three of those were converged too. One was passed over if it lay in another relaxed film, or if its own or a neighbour's undoing showed a gain in r²SCAN, or by that fit one of over half its depth in a hybrid. No value is the fit's. It also picked saddles to converge, where their assumed heights made a hybrid's way across seem too low or too high. A step's free energy is never taken as lower than that of either end. Where unconverged minima more than halved D in that way, the weightiest were converged too. A missed hop would make D too low, and a missed deeper site too high. A real film also has rarer and deeper sites than one cell, and other defects that trap, so fewer defects should move more slowly there. A formation energy has the Fermi level at the same method's conduction edge, with the atoms at rest, counts O from ½O₂ and H from ½H₂, and has Kumagai and Oba's correction for a charge's images, as the mean over the cell's converged structures at that charge. The level is the Fermi level at which the lowest forms that were found at the two charges tie, wherever they lie in the cell. It's counted from that edge, so one in the gap is negative. D is the vacancy's, as the net flow of O that it carries, and not a tracer's. D at the edge is for the Fermi level at the conduction edge, if the ionised vacancy freely becomes the cell's lowest neutral one, which is assumed not to move. That one's hops would raise it, and a lower neutral form would lower it. It leaves out the charge +1, and the change in vibrations between those two. In, Ga and Zn count as bonded to O within 2.65, 2.35 and 2.5 Å, and to H within 2.45, 2.2 and 2.25. A bond to O is broken or made if it passes that by 0.15 Å on both sides.", "film's_making": "The film is modelled by 8 cubic, periodic and stoichiometric cells of 168 atoms, with no surface and no hydrogen of their own. A learned potential cooled each from a melt, at 10 K/ps from 1,900 to 700 K, in a swollen box that it then released, which left it less dense, with wider voids. r²SCAN relaxed the cells to zero pressure, though a cube keeps a shear stress of about 1 GPa, and aged them: it put a vacancy (neutral, and +2) or a proton at each O, or a hydride beside each metal atom, relaxed, undid that and relaxed again, and kept any form that was over 0.04 eV lower with no O–O or metal–metal bond. A wider search can still find lower ones. A sputtered or ALD film isn't made so, and its structure may differ.", "known_errors": "An ionised vacancy's change fills much of so small a cell, so one cell's figures are rough. In six cells of different compositions, r²SCAN's search went on with more starts at every O, about 65% more hops and a longer anneal at 1,000 K. That found a lower way across in three, by 0.10 to 0.32 eV, and moved the barrier by 0.13 eV (root mean square; 9%) and D at 300 °C by 0.9 of a decade. In 12 cells the lowest site and the two weightiest saddles were converged again in a cell eight times as large, in r²SCAN at the lower cutoff and with no new search. The heights of 19 saddles moved by 0.27 eV (root mean square; 19% of the mean barrier), and by up to 0.8, while 5 didn't converge. None of those cells was of lowered density. A minimum that is nearer to several relaxed films than to the first takes the greatest of their gains, which may be too much. At the search's own sites every method takes r²SCAN's gain, which the lowest has in about a third of the cells. Some of a site's depth in a hybrid may be a gain of the film's that r²SCAN lacks. The remaining tests were of single hops in such films. At the full cutoff and with opposite finite differences, 12 hops' r²SCAN prefactors moved by 0.08 of a decade (root mean square; 20%), but the harmonic approximation itself wasn't tested. At the same structures, 31 r²SCAN barriers differed in VASP by 0.05 eV (root mean square; 6%). Against the RPA at the same structures, 36 barriers of defects with H were on average 12% lower in r²SCAN, and 7 to 8% in HSE06 and DD-PBE0, while HISS's scattered by 12%. For 24 of bare vacancies, the root mean square difference was 5% in HSE06 and DD-PBE0, 10% in r²SCAN and 14% in HISS.", "lab_check": "We found no measured barrier or rate that is known to be this defect's, so these values are unchecked. Models of films' anneals and transistors' drift that were built on like calculations have missed their tests against measurements.", "cell": {"name": "cell 8", "atoms": "In24 Ga24 Zn24 O96", "side_Å": 13.98, "film's_density_g/cm³": 4.75, "defects_per_cm³": "4e+20"}, "search": "672 relaxations and 720 tried hops gave 593 minima and 357 saddles that were kept. Of those, 10 sites and 17 tops were converged at 540 eV and kept, which in r²SCAN at 300 °C have 88% of the defect's time and 87% of the resistance. The main ones are given.", "lowest_sites": [{"site": "O 143 (In2Zn2)", "film's_change": {"furthest_move": "Zn by 1.93 Å", "move_over_0.5_Å": "4 Zn, 16 O, 3 In and 2 Ga", "bonds_broken": "2 In–O, 1 Ga–O and 6 Zn–O", "bonds_made": "5 In–O, 3 Ga–O and 2 Zn–O"}, "over_the_lowest_eV": {"r²SCAN": 0.0, "HSE06": 0.01, "DD-PBE0": 0.17, "HISS": 0.19, "HSE06, relaxed": 0.02}, "share_of_the_defect's_time_in_r²SCAN": {"100 °C": "83%", "400 °C": "49%"}, "notes": ["Here or in a minimum beside it the film itself has relaxed for good, for which 0.41 eV, from the search, was added to every method's energy."]}, {"site": "O 133 (In2Zn2)", "film's_change": {"furthest_move": "Zn by 1.14 Å", "move_over_0.5_Å": "5 Zn, 7 O and 1 In", "bonds_broken": "1 In–O, 1 Ga–O and 5 Zn–O", "bonds_made": "2 In–O, 1 Ga–O and 5 Zn–O"}, "over_the_lowest_eV": {"r²SCAN": 0.07, "HSE06": 0.0, "DD-PBE0": 0.09, "HSE06, relaxed": 0.0}, "share_of_the_defect's_time_in_r²SCAN": {"100 °C": "4%", "400 °C": "7%"}}, {"site": "O 133 (In2Zn2)", "film's_change": {"furthest_move": "Zn by 1.98 Å", "move_over_0.5_Å": "2 Zn, 2 In and 2 O", "bonds_broken": "1 In–O and 2 Zn–O", "bonds_made": "3 In–O and 2 Zn–O"}, "over_the_lowest_eV": {"r²SCAN": 0.15, "HSE06": 0.0, "DD-PBE0": 0.0, "HISS": 0.0, "HSE06, relaxed": 0.01}, "share_of_the_defect's_time_in_r²SCAN": {"100 °C": "0%", "400 °C": "2%"}, "notes": ["Here or in a minimum beside it the film itself has relaxed for good, for which 0.34 eV, from the search, was added to every method's energy."]}], "lowest_way_across_in_r²SCAN": {"steps": 17, "sites": "O 142 (In2Ga), O 143 (In2Zn2), O 110 (InGa2), O 143 (In2Zn2), O 99 (In2Ga), O 133 (In2Zn2), O 142 (In2Ga)"}, "limiting_steps": [{"step": "O moves into the vacancy", "top": "a saddle", "sites": ["In2Zn2", "In2Ga"], "O_moves_Å": 1.52, "film's_change": {"furthest_move": "O by 1.52 Å", "move_over_0.5_Å": "4 O and 1 In", "bonds_broken": "3 In–O", "bonds_made": "1 In–O"}, "moving_O's_metals": "Zn at 1.79 Å (3 O), In at 2.10 Å (5 O), In at 2.10 Å (4 O)", "imaginary_wavenumber_cm⁻¹": 88, "over_the_lowest_site_eV": {"r²SCAN": 1.33, "HSE06": 1.24, "DD-PBE0": 1.34, "HISS": 1.4, "HSE06, relaxed": 1.24}, "prefactor_from_r²SCAN's_lowest_site_THz": {"100 °C": 2.5, "200 °C": 2.7, "300 °C": 2.8, "400 °C": 2.8}, "share_of_the_network's_resistance_in_r²SCAN": {"100 °C": "61%", "400 °C": "40%"}, "notes": ["Here or in a minimum beside it the film itself has relaxed for good, for which 0.14 eV, from the search, was added to every method's energy."]}, {"step": "O moves into the vacancy", "top": "a saddle", "sites": ["InGa2", "In2Ga"], "O_moves_Å": 1.93, "film's_change": {"furthest_move": "O by 1.93 Å", "move_over_0.5_Å": "3 O", "bonds_broken": "1 In–O, 2 Ga–O and 1 Zn–O", "bonds_made": "1 Ga–O"}, "moving_O's_metals": "Ga at 1.87 Å (4 O), Ga at 2.04 Å (5 O), In at 2.11 Å (5 O)", "imaginary_wavenumber_cm⁻¹": 76, "over_the_lowest_site_eV": {"r²SCAN": 1.36, "HSE06": 1.6, "DD-PBE0": 1.88}, "prefactor_from_r²SCAN's_lowest_site_THz": {"100 °C": 29.0, "200 °C": 20.0, "300 °C": 16.0}, "share_of_the_network's_resistance_in_r²SCAN": {"100 °C": "15%", "400 °C": "13%"}, "sets_the_barrier_in": ["r²SCAN"]}, {"step": "the film rearranges about the defect", "top": "a saddle", "sites": ["In2Ga", "In2Zn2"], "O_moves_Å": 1.45, "film's_change": {"furthest_move": "O by 1.45 Å", "move_over_0.5_Å": "14 O, 2 In, 2 Zn and 2 Ga", "bonds_broken": "1 In–O, 1 Ga–O and 2 Zn–O", "bonds_made": "5 In–O, 3 Ga–O and 1 Zn–O"}, "moving_O's_metals": "Zn at 1.83 Å (3 O), Zn at 2.00 Å (4 O), In at 2.12 Å (5 O)", "atoms_within_3.5_Å_of_the_moving_O_xyz": "O 0.00 0.00 0.00; Zn -1.74 0.12 0.55; Zn 1.47 -0.41 -1.29; In 0.86 -1.32 1.42; O -1.71 1.98 1.00; O 2.10 -1.85 -0.13; In 0.18 2.65 1.37; O 2.51 0.10 1.70; O 0.57 -0.89 -2.87; O -0.82 -2.72 1.20; O 3.14 0.60 -1.09", "imaginary_wavenumber_cm⁻¹": 52, "over_the_lowest_site_eV": {"r²SCAN": 1.24, "HSE06": 1.1, "DD-PBE0": 1.07, "HSE06, relaxed": 1.1}, "prefactor_from_r²SCAN's_lowest_site_THz": {"100 °C": 1.4, "200 °C": 2.1, "300 °C": 2.5, "400 °C": 2.9}, "share_of_the_network's_resistance_in_r²SCAN": {"100 °C": "6%", "400 °C": "10%"}}, {"step": "O moves into the vacancy", "top": "a saddle", "sites": ["In2Zn2", "In2Ga"], "O_moves_Å": 1.7, "film's_change": {"furthest_move": "O by 1.70 Å", "move_over_0.5_Å": "4 O and 1 Zn", "bonds_broken": "1 Ga–O and 2 Zn–O", "bonds_made": "1 In–O and 1 Zn–O"}, "moving_O's_metals": "Ga at 1.80 Å (4 O), Ga at 1.83 Å (4 O)", "imaginary_wavenumber_cm⁻¹": 92, "over_the_lowest_site_eV": {"r²SCAN": 1.32, "HSE06": 1.34, "HSE06, relaxed": 1.34}, "prefactor_from_r²SCAN's_lowest_site_THz": {"100 °C": 12.0, "200 °C": 11.0, "300 °C": 11.0, "400 °C": 11.0}, "share_of_the_network's_resistance_in_r²SCAN": {"100 °C": "0%", "400 °C": "0%"}, "sets_the_barrier_in": ["DD-PBE0", "HISS"]}, {"step": "the film rearranges about the defect", "top": "a saddle", "sites": ["In2Zn2"], "O_moves_Å": 0.99, "film's_change": {"furthest_move": "O by 0.99 Å", "move_over_0.5_Å": "2 O and 1 In", "bonds_broken": "1 Ga–O", "bonds_made": "2 In–O"}, "moving_O's_metals": "Ga at 1.82 Å (4 O), In at 2.10 Å (5 O)", "atoms_within_3.5_Å_of_the_moving_O_xyz": "O 0.00 0.00 0.00; Ga 0.36 -1.78 0.02; In 0.05 2.04 0.50; Ga 2.34 0.24 -0.29; O 2.10 -1.65 -0.60; In -2.76 0.03 0.34; O -2.04 1.89 0.50; O 1.91 2.06 -0.39; O -0.57 -2.69 -1.29; O 0.39 -2.51 1.72; O 2.96 -0.04 1.42; O 0.75 2.14 2.48", "imaginary_wavenumber_cm⁻¹": 180, "over_the_lowest_site_eV": {"r²SCAN": 1.36, "HSE06": 1.37, "DD-PBE0": 1.48, "HSE06, relaxed": 1.37}, "prefactor_from_r²SCAN's_lowest_site_THz": {"100 °C": 3.9, "200 °C": 4.0, "300 °C": 4.0, "400 °C": 4.1}, "share_of_the_network's_resistance_in_r²SCAN": {"100 °C": "0%", "400 °C": "0%"}, "sets_the_barrier_in": ["HSE06", "HSE06, relaxed"]}], "long-range_barrier_eV": {"r²SCAN": 1.36, "HSE06": 1.37, "HSE06, relaxed": 1.37}, "its_range_across_methods": {"eV": 0.26, "percent_of_their_mean": 18}, "that_barrier_plus_the_lowest_site's_formation_energy_eV": {"r²SCAN": 4.0, "HSE06": 4.26, "DD-PBE0": 5.66, "HISS": 5.35, "HSE06, relaxed": 4.32}, "plainly_relaxed_vacancies_over_the_lowest_site_in_r²SCAN_eV": {"least": 0.16, "median": 1.78}, "level_(+2/0)_between_the_lowest_forms,_from_the_conduction_edge_eV": {"r²SCAN": 0.03, "HSE06": -0.24, "DD-PBE0": -0.84, "HISS": -0.54, "HSE06, relaxed": -0.28}, "diffusivity": {"100 °C": {"log10_of_D_in_cm²/s": {"r²SCAN": -20.0, "HSE06": -20.9, "DD-PBE0": -22.1, "HISS": -23.6, "HSE06, relaxed": -20.8}, "range_in_decades": 3.6, "log10_of_D_at_the_edge": {"r²SCAN": -20.1, "HSE06": -26.7, "DD-PBE0": -44.6, "HISS": -38.0, "HSE06, relaxed": -27.6}}, "200 °C": {"log10_of_D_in_cm²/s": {"r²SCAN": -16.3, "HSE06": -17.0, "DD-PBE0": -18.0, "HISS": -19.2, "HSE06, relaxed": -16.9}, "range_in_decades": 2.9, "log10_of_D_at_the_edge": {"r²SCAN": -16.4, "HSE06": -21.4, "DD-PBE0": -35.6, "HISS": -30.4, "HSE06, relaxed": -22.1}}, "300 °C": {"log10_of_D_in_cm²/s": {"r²SCAN": -13.9, "HSE06": -14.5, "DD-PBE0": -15.4, "HISS": -16.3, "HSE06, relaxed": -14.4}, "range_in_decades": 2.4}, "400 °C": {"log10_of_D_in_cm²/s": {"r²SCAN": -12.3, "HSE06": -12.7, "DD-PBE0": -13.5, "HISS": -14.3, "HSE06, relaxed": -12.7}, "range_in_decades": 2.0, "log10_of_D_at_the_edge": {"r²SCAN": -12.3, "HSE06": -15.4, "DD-PBE0": -25.5, "HISS": -21.9, "HSE06, relaxed": -15.9}}}, "Arrhenius_fit_of_D": {"activation_energy_eV": {"r²SCAN": 1.29, "HSE06": 1.36, "HSE06, relaxed": 1.35}, "log10_of_D0_in_cm²/s": {"r²SCAN": -2.6, "HSE06": -2.6, "DD-PBE0": -2.7, "HISS": -2.6, "HSE06, relaxed": -2.6}}, "notes": ["In the search, the defect was undone at 72 minima of charge +2, and gains of up to 1.98 eV were added back at 64 of all 593. Without that, r²SCAN's barrier in the search would be 2.16 eV and not 1.37.", "In the search's r²SCAN a refused minimum lay 0.67 eV (49% of the long-range barrier) under the lowest site, in a film that had relaxed for good, with the gain that was then known added back. It wasn't kept, as its own or a neighbouring minimum's test found a still lower film, though it may not have taken all that gain.", "In the search's r²SCAN a refused minimum lay 0.18 eV (13% of the long-range barrier) under the lowest site, in a film that had relaxed for good, with the gain that was then known added back. It wasn't kept, as its own or a neighbouring minimum's test found a still lower film, though it may not have taken all that gain.", "After those tests another refused minimum of that sort lay 0.13 eV (10% of the long-range barrier) under the lowest that is kept, in the search's r²SCAN. It didn't have the full tests, which most such minima fail.", "Of the minima that the fit picked, 1 was converged and kept.", "The closing checks raised the way's top by 0.05 eV in r²SCAN, and no other way was tried after that."], "run_times": ["rough r²SCAN relaxations of a search, in our DFT code, 328 runs (168 atoms): 43 to 2,225 s each on 4 vCPUs (AMD EPYC, Intel Xeon).", "rough r²SCAN searches for saddles, from guesses or nudged elastic bands, with their descents, in our DFT code, 362 runs (167 atoms): 135 to 5,988 s each on 4 vCPUs (AMD EPYC, Intel Xeon).", "rough r²SCAN nudged elastic bands with twice the images, and their saddles and descents, in our DFT code, 2 runs (167 atoms): 1,284 to 2,991 s each on 8 vCPUs (AMD EPYC).", "rough r²SCAN relaxations of a search, in our DFT code, 14 runs (168 atoms): 140 to 607 s each on 8 vCPUs (AMD EPYC, Intel Xeon).", "r²SCAN relaxation and single point, in our DFT code, 11 runs (167 atoms): 172 to 839 s each on 8 vCPUs (AMD EPYC, Intel Xeon).", "single points in HSE06, DD-PBE0, HISS, with the search for lower states, in our DFT code, 27 runs (167 atoms): 41 to 65 s each on one H100.", "HSE06 relaxation and single point, in our DFT code, 11 runs (167 atoms): 23 to 34 s each on one H100.", "the whole cell's rough r²SCAN force constants, by finite differences, in our DFT code, 26 runs (167 atoms): 139 to 200 s each on one H100.", "r²SCAN saddle search and single point, in our DFT code, 16 runs (167 atoms): 235 to 633 s each on 8 vCPUs (AMD EPYC, Intel Xeon).", "HSE06 saddle search and single point, in our DFT code, 16 runs (167 atoms): 36 to 71 s each on one H100.", "the molecule O₂ in each method, in our DFT code (2 atoms): 75 s on one H200."]}